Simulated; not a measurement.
{"property": "nucleation of a metal on a surface: a small cluster, flat against heaped", "metal": "Ir", "atoms": 5, "substrate": "bare TaC(100)", "series": ["Ir clusters on bare TaC(100), by the number of atoms", "Clusters of 5 atoms on bare TaC(100), by the metal", "Clusters of 5 Ir atoms, by the substrate"], "slab": "The slab was cut from the bulk crystal, with 4 atomic layers. The lowest 2 are held at the bulk's places. Its cell has 104 atoms. ", "method": "Plane-wave PAW DFT, with a dipole correction, a 3×3 k-mesh and 0.15 eV of Gaussian smearing, from which the energies are extrapolated to none. r²SCAN+rVV10 (cutoff 570 eV) chose the structures. RPBE (420 eV) and PBEsol (420 eV) relaxed those again wherever they give a value, with no wider search. All are on r²SCAN+rVV10's lattice. In the DFT code each final energy had a search for lower electronic states with collinear spins, which doesn't try every magnetic order. There is no spin–orbit, zero-point or thermal term, and no vibrations were calculated. The free atom is in each method's lowest state, which needn't be the real atom's.", "search": "The learned potentials PET-MAD-S v1.6.0 and PET-OMat-S v1.0.0 (with D3) and a third one relaxed 470 random, grown and altered starts, and any that split or came within 4.3 Å of its periodic image was dropped. r²SCAN+rVV10 at 450 eV on a 2×2 k-mesh shifted off Γ began to relax 21 of their low structures, and went on with 4, of which 3 had the full settings. A potential also chose some of the relaxations' steps, but every structure here ends on DFT's own forces (at most 0.06 eV/Å, or 0.08 in the other relaxed methods).", "definitions": "A cluster is heaped if an atom sits on top of others, or stands over 1.2 Å above one and clearly further from the slab, so an upright one counts. Any other is called flat, and can be tilted, puckered or even three-dimensional. Either may be a saddle. One under which a bond of the slab has parted counts apart, as reacted. Reactions, alloying and defects weren't searched for. But for their difference, the energies are of the lower of flat and heaped, and a positive binding is a gain.", "known_errors": "This method missed our own marks against measurements. In r²SCAN+rVV10, dimers' binding on metals had a median error of 47% (0.09 eV; always guessing the measured median gives 34%), too strong in 6 of 14, with the right sign in 10 of 11 changes over 0.1 eV. Lone atoms' binding, nearly all on metals, had a median error of 26% (0.53 eV; always guessing the measured median gives 15%), too strong in 21 of 26, with the right sign in 48 of 62 changes over 0.1 eV. Whether the flat cluster of six is the lower gave the observed wetting in 50 of 59 pairs, and wrongly said 'wets' in 9 and 'does not wet' in 0, while guessing that metals alone are wetted gets 50. No nitride, silica or passivated face was among these. A search of twice the effort from another seed, on 25 random pairs of this sort, ended over 0.1 eV lower for 8 of 129 structures and as much higher for 1 (by at most 1.2 eV, or 11% of that one's binding against free atoms). It found 6 forms that the first hadn't, and missed 3. With a denser mesh (and a metal one layer thicker) or a wider sheet, the binding per atom of 12 clusters of four against free atoms moved by at most 0.09 eV (2%). Heaped less flat moved by at most 0.11 eV (10% of its mean size), but for one case whose new search missed the lowest heap, by 2.0 eV.", "doubts": ["Some of these results are doubtful; see the notes after them."], "energies_eV": {"heaped less flat, for the whole cluster (positive if flat is lower)": {"r²SCAN+rVV10": -0.27, "RPBE": -0.47, "PBEsol": -0.46}, "binding per atom, against lone adatoms": {"r²SCAN+rVV10": 0.82, "RPBE": 0.69, "PBEsol": 0.84}, "binding of the last atom, against a lone adatom": {"r²SCAN+rVV10": 0.97, "RPBE": 0.97, "PBEsol": 1.09}, "energy per atom over the bulk metal": {"r²SCAN+rVV10": 1.08, "RPBE": 0.85, "PBEsol": 1.07}, "binding per atom, against free atoms": {"r²SCAN+rVV10": 6.5, "RPBE": 5.68, "PBEsol": 7.3}, "binding against two clusters, of 3 and 2 atoms": {"r²SCAN+rVV10": 0.82, "RPBE": 0.86, "PBEsol": 0.87}}, "agreement_on_the_sign": {"heaped less flat, for the whole cluster (positive if flat is lower)": "all 3 methods agree", "binding per atom, against lone adatoms": "all 3 methods agree"}, "structures_in_r²SCAN+rVV10": {"surface_cell_ang": [[11.35, 0.0], [0.0, 11.35]], "flat": {"shape": "a line", "raised_atoms": 0, "distances_between_neighbours_ang": [2.69, 2.69, 2.77, 2.77], "each_atom's_nearest_in_the_slab_ang": ["C 2.00", "C 1.92", "C 1.88", "C 1.92", "C 2.00"], "heights_over_the_clean_slab's_highest_atom_but_H_ang": [1.75, 1.72, 1.68, 1.72, 1.75], "largest_move_of_a_slab_atom_but_H_ang": 0.2, "bader_charge_e": -2.47, "atoms'_Hirshfeld_moments_muB": [0.0, 0.0, 0.0, 0.0, 0.0], "moment_of_the_cell_muB": 0.0, "work_function_eV": 4.16, "binding_within_the_cluster_lifted_off_and_frozen_eV": 9.93, "binding_of_that_frozen_cluster_to_the_slab_eV": 22.29, "distance_to_its_periodic_image_ang": 5.7, "atoms_from_its_middle_ang": ["Ir 3.05 4.53 0.03", "Ir 1.54 2.30 -0.01", "Ir 0.00 0.00 -0.04", "Ir -1.54 -2.30 -0.01", "Ir -3.05 -4.53 0.03"], "nearest_slab_atoms_ang": ["C 0.00 0.00 -1.93", "C -1.72 -2.58 -1.89", "C 1.72 2.58 -1.89", "C -3.52 -5.29 -1.76", "C 3.52 5.29 -1.76", "Ta -4.00 -3.00 -1.78", "Ta 4.00 3.00 -1.78", "Ta 1.26 4.84 -1.79", "Ta -1.26 -4.84 -1.79", "Ta 2.25 0.37 -1.78", "Ta -2.25 -0.37 -1.78", "Ta -0.52 2.23 -1.78", "Ta 0.52 -2.23 -1.78"]}, "heaped": {"shape": "three-dimensional", "raised_atoms": 1, "distances_between_neighbours_ang": [2.59, 2.59, 2.59, 2.59, 2.78, 2.78, 2.78, 2.78], "each_atom's_nearest_in_the_slab_ang": ["C 1.92", "C 1.92", "C 1.92", "C 1.92", "Ta 3.53"], "heights_over_the_clean_slab's_highest_atom_but_H_ang": [1.72, 1.72, 1.72, 1.72, 3.41], "largest_move_of_a_slab_atom_but_H_ang": 0.18, "bader_charge_e": -1.94, "atoms'_Hirshfeld_moments_muB": [0.0, 0.0, 0.0, 0.0, 0.0], "moment_of_the_cell_muB": 0.0, "work_function_eV": 4.27, "binding_within_the_cluster_lifted_off_and_frozen_eV": 15.57, "binding_of_that_frozen_cluster_to_the_slab_eV": 16.93, "distance_to_its_periodic_image_ang": 7.6, "atoms_from_its_middle_ang": ["Ir 0.39 -1.92 -0.34", "Ir 1.92 0.39 -0.34", "Ir -0.39 1.92 -0.34", "Ir -1.92 -0.39 -0.34", "Ir 0.00 0.00 1.35"], "nearest_slab_atoms_ang": ["C 2.21 0.44 -2.24", "C -0.44 2.21 -2.24", "C 0.44 -2.22 -2.24", "C -2.22 -0.44 -2.24", "Ta 0.00 0.00 -2.18", "Ta 1.79 2.69 -2.09", "Ta 2.69 -1.79 -2.09", "Ta -2.69 1.79 -2.09", "Ta -1.79 -2.69 -2.09", "Ta -0.88 4.39 -2.16", "Ta 4.39 0.88 -2.16", "Ta -4.39 -0.88 -2.16", "Ta 0.88 -4.39 -2.16"]}}, "lone_adatom": {"binding_against_the_free_atom_eV": {"r²SCAN+rVV10": 5.68, "RPBE": 4.99, "PBEsol": 6.46}, "in_r²SCAN+rVV10": {"each_atom's_nearest_in_the_slab_ang": ["C 1.89"], "heights_over_the_clean_slab's_highest_atom_but_H_ang": [1.68], "largest_move_of_a_slab_atom_but_H_ang": 0.18, "bader_charge_e": -0.63, "atoms'_Hirshfeld_moments_muB": [0.0], "moment_of_the_cell_muB": 0.0, "work_function_eV": 3.63}}, "free_atom's_unpaired_electrons": {"r²SCAN+rVV10": 3.0, "RPBE": 3.0, "PBEsol": 3.0}, "bulk_metal_cohesive_energy_eV": {"r²SCAN+rVV10": 7.58, "RPBE": 6.53, "PBEsol": 8.38}, "clean_slab_in_r²SCAN+rVV10": {"work_function_eV": 3.57}, "other_runs": "Those of the lone adatom, the clean slab and the other references are in this pair's record of two atoms, and each smaller cluster's in its own.", "notes_on_the_results": {"doubts": ["With 5 Ir a learned potential gave a lower structure that came too near its periodic image, such as an endless chain, so a larger cell may hold a lower and longer shape."]}, "run_times": ["relaxations with a learned potential, and not DFT, 5 runs (109 atoms): 1 to 17 s each on one shared H100.", "search for a cluster's structures on the learned potential PET-MAD-S v1.6.0 (109 atoms): 358 s on 8 vCPUs (Intel Xeon).", "search for a cluster's structures on the learned potential PET-OMat-S v1.0.0 (109 atoms): 332 s on 8 vCPUs (Intel Xeon).", "r²SCAN+rVV10 points of a first look at a cluster, in the DFT code, 11 runs (109 atoms): 225 to 779 s each on 16 vCPUs (AMD EPYC, Intel Xeon).", "r²SCAN+rVV10 points of a first look at a cluster (first steps chosen on PET-OMat-S v1.0.0, corrected to them), in the DFT code, 4 runs (109 atoms): 261 to 500 s each on 16 vCPUs (AMD EPYC, Intel Xeon).", "r²SCAN+rVV10 points of a first look at a cluster (first steps chosen on PET-MAD-S v1.6.0, corrected to them), in the DFT code, 6 runs (109 atoms): 256 to 476 s each on 16 vCPUs (AMD EPYC, Intel Xeon).", "r²SCAN+rVV10 points that relax a cluster (first steps chosen on PET-MAD-S v1.6.0, corrected to them), in the DFT code, 2 runs (109 atoms): 148 to 324 s each on 8 vCPUs (AMD EPYC, Intel Xeon).", "r²SCAN+rVV10 points that relax a cluster, with the search for lower states (first steps chosen on PET-MAD-S v1.6.0, corrected to them), in the DFT code, 2 runs (109 atoms): 1,008 to 1,190 s each on 32 vCPUs (AMD EPYC, Intel Xeon).", "r²SCAN+rVV10 points that relax a cluster, with the search for lower states (first steps chosen on PET-OMat-S v1.0.0, corrected to them), in the DFT code (109 atoms): 1,134 s on 32 vCPUs (Intel Xeon).", "RPBE points that relax a cluster, with the search for lower states (first steps chosen on PET-MAD-S v1.6.0, corrected to them), in the DFT code, 2 runs (109 atoms): 269 to 312 s each on 32 vCPUs (AMD EPYC).", "PBEsol points that relax a cluster, with the search for lower states (first steps chosen on PET-MAD-S v1.6.0, corrected to them), in the DFT code, 2 runs (109 atoms): 388 to 430 s each on 32 vCPUs (AMD EPYC, Intel Xeon).", "r²SCAN+rVV10 single points of a cluster lifted off its slab, with the search for lower states, in the DFT code, 2 runs (5 atoms): 668 to 1,042 s each on 8 vCPUs (AMD EPYC)."]}